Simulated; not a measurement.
{"property": "binding of a point defect to a dislocation", "host": "Ir", "host_structure": "fcc", "dislocation": "1/2⟨110⟩ 60° dislocation", "burgers_vector": "1/2⟨110⟩, 2.71 Å long", "line": "⟨110⟩", "glide_plane": "{111}", "defect": "In in place of Ir", "series": ["Substitutes for Ir, and its vacancy, at the 1/2⟨110⟩ 60° dislocation in Ir, by defect", "In in place of Ir at the dislocations of Ir, by dislocation", "Substitutional In at the 1/2⟨110⟩ 60° dislocation in fcc elements, by host"], "definition": "The defect's energy in the perfect crystal less that at its best place found at the core, each over the same cell without it, so that a positive value means attraction. The defect is defined by the atoms added and removed, and may take any shape.", "cell": "A periodic cell of 630 atoms, 8.1 Å long along the line, has two straight dislocations of opposite sign. Each lies 24 Å from the nearest other, and the cell was strained to cancel its mean normal stresses across the line, which leaves shear stresses of up to 2.5 GPa. Like dislocations repeat every 41 Å on a glide plane, which makes a split or spread core narrower than a lone one. One dislocation takes the defect.", "method": "Plane-wave PAW DFT in our DFT code, at 0 K, with no vibrations or spin–orbit coupling. Every run has a cutoff of 330 eV (the middle of its fade, and below the program's default for many elements), with our DFT code's larger frozen core for Ir, and Gaussian smearing of 0.25 eV. PBEsol relaxed the structures, at its own lattice. The values in r²SCAN and RPBE are single points on those, scaled to each one's own volume. Each supercell's energy follows our DFT code's search for lower electronic states, magnetic ones included. The reference is a perfect supercell of 243 atoms with the same length along the line. Forces are under 0.02 eV/Å, with the atoms over 11 Å across the line from the defect held, on a 1×1×2 k-mesh that is shifted by a quarter step. Half-shifted meshes of 2×2×8 and 3×3×8 in the two cells, run from the same moments with no new search, change PBEsol's binding by +0.03 eV, which is added to each method's value. They also decide between places within 0.08 eV.", "search": "At the core the learned potential PET-MAD made 42 relaxations, from unlike sites and from random leaps. DFT relaxed 5 structures: the lowest of those and some sites picked for their strain or bonding. The perfect crystal was searched likewise, with 1 in DFT.", "known_errors": "This kind of calculation narrowly missed its check against measurements. r²SCAN gave 9 of 13 bindings within a factor of 1.5 (median error 18%), while H in Al, N in Fe, O in Ta and Ag in Al were 36 to 70% too weak. Differences between like cases had 13 of 16 signs right, but a median error of 53%, where 50% was allowed. That covers only the hosts Al, Fe, Ni, Cu, Ag, Ta and W. In a test with embedded-atom potentials, this cell bound a vacancy 15% more strongly in Al and 26% more strongly in Cu than a cell over twice as wide. In 5 DFT repeats, a line at least half as long again changed the binding by 0.015 eV (3%) on average. In 11 random cases, a search twice as wide and from another seed changed none by over 0.03 eV (3%). On nine bindings in Al, Cu, Mo and W, eight of them in smaller cells, r²SCAN in VASP differed by 0.012 eV (2%) on average, and by at most 0.035 eV (9%). On 27 in Al, Nb and Ta it differed by 0.029 eV (4%) on average, and most for Fe, whose moments differed too: by 0.12 eV (14%) in Ta, and by 0.23 eV in Nb, where our DFT code found no binding. In 58 tests of r²SCAN, PBEsol and RPBE on small cells, these settings gave forces within 0.5% of those at 600 eV with the default cores.", "binding_energy_eV": {"PBEsol": 1.11, "r²SCAN": 1.1, "RPBE": 1.07}, "agreement": "All find attraction. They span 0.04 eV, or 4% of their mean size.", "by_place": {"about": "PBEsol's binding at each unlike place that it relaxed, on the relaxations' mesh, plus the finer meshes' change of the best place's binding. So the other rows can be 0.1 eV off.", "columns": ["x from the core's middle (Å)", "y", "the clean site's volume (% over the crystal's)", "nearest atoms", "binding (eV)"], "rows": [[-3.4, 1.3, 8.2, "13 Ir at 2.68–3.22 Å", 1.11], [-5.8, 1.4, 6.5, "13 Ir at 2.68–3.26 Å", 0.93], [-3.5, -0.9, -2.1, "11 Ir at 2.62–2.88 Å", 0.07], [0.2, -12.1, -0.2, "12 Ir at 2.74–2.78 Å", 0.05, "between the dislocations"], [-2.8, -3.2, -3.2, "12 Ir at 2.64–2.83 Å", -0.22]]}, "structures_in_PBEsol": {"about": "Of the main states. Atoms are given in Å from the guest, with z along the line, and at the core y normal to {111}. The crystal's nearest neighbours are 2.71 Å apart. A Löwdin charge depends on its basis, and suits only a comparison of the two places.", "clean_core": {"atoms_unlike_the_crystal's_by_common_neighbour_analysis_in_2.71_ang_of_line": {"hcp": 7, "other": 3}}, "at_the_core": {"ang_from_the_core's_middle": 3.6, "side": "away from the extra half-plane (stretched)", "clean_site's_Voronoi_volume_percent_over_the_crystal's": 8.2, "nearest_atoms": "13 Ir at 2.68–3.22 Å", "ang_off_its_site": 0.01, "host_atoms_that_moved_over_0.3_bonds": 0, "Lowdin_charge_e": -0.73, "moment_added_to_the_cell_muB": 0.0, "atoms": ["In 0.00 0.00 0.00", "Ir -0.13 -2.35 1.28", "Ir -0.91 2.21 -1.27", "Ir 0.04 -0.03 -2.73", "Ir -0.01 0.00 2.74", "Ir 1.71 2.19 0.15", "Ir -0.13 -2.36 -1.48", "Ir -0.91 2.21 1.48", "Ir 2.65 -0.02 -1.35", "Ir 2.65 -0.01 1.41", "Ir -2.71 0.06 1.37", "Ir -2.72 0.05 -1.36", "Ir 2.10 -2.27 -0.12", "Ir -2.34 -2.21 -0.07", "Ir 1.62 2.13 -2.55", "Ir 1.61 2.13 2.84", "Ir -3.31 2.29 0.08", "Ir 2.09 -2.28 2.59"]}, "in_the_perfect_crystal": {"nearest_atoms": "12 Ir at 2.73–2.76 Å", "ang_off_its_site": 0.0, "host_atoms_that_moved_over_0.3_bonds": 0, "Lowdin_charge_e": -0.73, "moment_added_to_the_cell_muB": 0.0, "atoms": ["In 0.00 0.00 0.00", "Ir 0.00 0.00 2.73", "Ir 0.00 0.00 -2.73", "Ir -0.80 2.26 1.38", "Ir 0.80 -2.26 -1.38", "Ir -0.80 2.26 -1.38", "Ir -2.39 0.00 -1.38", "Ir 0.80 -2.26 1.37", "Ir 2.39 0.00 1.38", "Ir -2.39 0.00 1.37", "Ir 2.39 0.00 -1.37", "Ir 1.59 2.26 0.00", "Ir -1.59 -2.26 0.00", "Ir 1.56 2.21 2.70", "Ir -1.56 -2.21 -2.70", "Ir 1.56 2.21 -2.70", "Ir -1.56 -2.21 2.70", "Ir -3.12 2.21 0.00", "Ir 3.12 -2.21 0.00"]}}, "run_times": ["PBEsol relaxation of the host alone in the dipole's cell, with a search for lower electronic states, in our DFT code (630 atoms): 256 s on one H200.", "a search of a defect's sites and shapes, with the learned potential PET-MAD, 2 runs (243 to 630 atoms): 134 to 270 s each on 16 vCPUs (AMD EPYC).", "PBEsol relaxation of the defect in the dipole's cell, with a search for lower electronic states, in our DFT code, 4 runs (630 atoms): 198 to 210 s each on one H100.", "PBEsol relaxation of the defect in the dipole's cell, with a search for lower electronic states, in our DFT code (630 atoms): 224 s on one H200.", "PBEsol single point of the host alone in the dipole's cell, on a finer mesh, in our DFT code, 2 runs (630 atoms): 245 to 369 s each on one H200.", "PBEsol single point of the defect in the dipole's cell, on a finer mesh, in our DFT code, which lacked memory, which ended unfinished: 627 s on 32 vCPUs (AMD EPYC).", "PBEsol single point of the defect in the dipole's cell, on a finer mesh, in our DFT code (630 atoms): 331 s on one H100.", "r²SCAN single point of the defect in the dipole's cell, with a search for lower electronic states, in our DFT code (630 atoms): 300 s on one H100.", "r²SCAN single point of the host alone in the dipole's cell, with a search for lower electronic states, in our DFT code (630 atoms): 294 s on one H200.", "RPBE single point of the defect in the dipole's cell, with a search for lower electronic states, in our DFT code (630 atoms): 180 s on one H100.", "RPBE single point of the host alone in the dipole's cell, with a search for lower electronic states, in our DFT code (630 atoms): 198 s on one H200.", "PBEsol relaxation of the host alone in the perfect supercell, with a search for lower electronic states, in our DFT code (243 atoms): 751 s on 16 vCPUs (AMD EPYC).", "PBEsol relaxation of the defect in the perfect supercell, with a search for lower electronic states, in our DFT code (243 atoms): 1,391 s on 16 vCPUs (AMD EPYC).", "PBEsol single point of the host alone in the perfect supercell, on a finer mesh, in our DFT code (243 atoms): 41 s on one H200.", "PBEsol single point of the defect in the perfect supercell, on a finer mesh, in our DFT code (243 atoms): 41 s on one H100.", "r²SCAN single point of the defect in the perfect supercell, with a search for lower electronic states, in our DFT code (243 atoms): 1,695 s on 16 vCPUs (AMD EPYC).", "r²SCAN single point of the host alone in the perfect supercell, with a search for lower electronic states, in our DFT code (243 atoms): 1,219 s on 16 vCPUs (AMD EPYC).", "RPBE single point of the defect in the perfect supercell, with a search for lower electronic states, in our DFT code (243 atoms): 1,200 s on 16 vCPUs (AMD EPYC).", "RPBE single point of the host alone in the perfect supercell, with a search for lower electronic states, in our DFT code (243 atoms): 890 s on 16 vCPUs (AMD EPYC)."]}